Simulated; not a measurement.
{"title": "Ordered monolayers of R–COOH (R = butyl) on bare ZrN(100)", "method": "Plane-wave PAW DFT in VASP 6.6.1, at 0 K with no vibrations. rev-vdW-DF2 relaxed the structures, and r²SCAN+rVV10, optB88-vdW and BEEF-vdW are single points on those. The three vdW-DFs use VASP's recommended PAW datasets at 500 eV, and r²SCAN+rVV10 harder ones at 600 eV. The single points have real-space projectors, a dipole correction and on a metal a finer mesh of k-points than the relaxations. Smearing is Gaussian, of 0.15 eV on a metal and otherwise 0.03, and energies are extrapolated to none. At each density, rigid molecules with extended chains were packed from random starts, the learned potential PET-MAD-S with D3 relaxed and varied the best of those, and DFT relaxed the lowest few. The free molecule is the lowest of up to four conformers, with its chain extended.", "known_errors": "This kind of calculation missed our marks against measured monolayers, each of which was compared at its measured density, or else at the one with the lowest energy per molecule. For 33 layers the change of work function was off by 0.5 to 0.6 eV (69 to 87%, by the functional), mostly too negative, which is about as poor as guessing one value. Only 8 of those were measured from a clean face, and there rev-vdW-DF2 was off by 0.4 eV (56%). The tilts of 22 were off by 23° (109%), mostly too large. The thicknesses of 13 were off by 18%, and the densities of 18 by 19%, both mostly too small. The energies are unchecked. A second, harder search of 55 random layers found a packing over 0.1 eV lower for 3 of them, by up to 0.3 eV (16%). It moved their changes of work function, which depend strongly on the packing, by about 0.14 eV (12%) on average, and by up to 1.6 eV. Finer k-points moved 16 layers' energies by at most 0.02 eV (0.3% on average). The layer is a perfect crystal with at most three molecules in its cell, on a flat face. So small a cell can space the heads unevenly, which overstates a layer's crowding. A real layer has disordered chains, domains and pinholes, and may rebuild the face, as thiolates do on Cu, Ag and Au by binding adatoms. The search started from the stated form of the head, with acidic protons free to move, so another form may be lower. No barrier to forming the layer, or to its falling apart, was calculated. The energies leave out the entropy that a gas loses on binding, and any solvent, so they don't by themselves say which density forms. ", "face": {"name": "bare ZrN(100)", "made": "The slab was cut from the bulk crystal, with 4 atomic layers. The lowest 2 are held at the bulk's places. It keeps the lattice constants of r²SCAN+rVV10, and was relaxed again in each layer's own cell.", "known_error": "This slab is thin: with four more planes, one layer's change of work function went from 0.13 to 0.28 eV, and the energy moved by at most 0.05 eV (4%)."}, "molecule": {"formula": "C₅H₁₀O₂", "smiles": "OC(=O)CCCC", "R": "butyl"}, "equation": "R–COOH → RCOO* + ½ H₂", "notation": "* marks what is on the face, and a negative energy is downhill from the clean face and the gas. A tilt is from the face's normal, and the thickness runs from the clean face's highest atom to each molecule's highest, both other than H, and is averaged over the cell's molecules. The change of work function is that of the vacuum level over the face, against that under the slab.", "layers": [{"molecules_per_nm²": 4.77, "area_per_molecule_Å²": 21.0, "molecules_in_the_cell": 1, "k_points": "9×9", "energy_of_the_equation_per_molecule_eV": {"rev-vdW-DF2": -3.18, "r²SCAN+rVV10": -3.45, "optB88-vdW": -3.52, "BEEF-vdW": -2.98}, "energy_per_area_in_rev-vdW-DF2_eV_per_nm²": -15.2, "change_of_work_function_eV": {"rev-vdW-DF2": 0.13, "r²SCAN+rVV10": 0.25, "optB88-vdW": 0.19, "BEEF-vdW": 0.24}, "work_function_of_the_clean_slab_eV": {"rev-vdW-DF2": 2.73, "r²SCAN+rVV10": 2.28, "optB88-vdW": 2.71, "BEEF-vdW": 2.71}, "tilt_of_each_tail_degrees": [35], "thickness_Å": 7.1, "gauche_bonds_within_the_cell's_tails": 0, "each_molecule's_bonds_to_the_face_Å": ["O–Zr 2.19, O–Zr 2.21"], "packings_relaxed_with_the_potential": 61, "DFT's_other_packings_above_it_eV_per_molecule": [0.09, 0.12]}, {"molecules_per_nm²": 3.82, "area_per_molecule_Å²": 26.2, "molecules_in_the_cell": 2, "k_points": "4×9", "energy_of_the_equation_per_molecule_eV": {"rev-vdW-DF2": -3.19, "r²SCAN+rVV10": -3.44, "optB88-vdW": -3.52, "BEEF-vdW": -3.02}, "energy_per_area_in_rev-vdW-DF2_eV_per_nm²": -12.2, "change_of_work_function_eV": {"rev-vdW-DF2": 0.16, "r²SCAN+rVV10": 0.27, "optB88-vdW": 0.21, "BEEF-vdW": 0.25}, "work_function_of_the_clean_slab_eV": {"rev-vdW-DF2": 2.73, "r²SCAN+rVV10": 2.29, "optB88-vdW": 2.7, "BEEF-vdW": 2.7}, "tilt_of_each_tail_degrees": [72, 44], "thickness_Å": 6.0, "gauche_bonds_within_the_cell's_tails": 0, "each_molecule's_bonds_to_the_face_Å": ["O–Zr 2.20, O–Zr 2.23", "O–Zr 2.19, O–Zr 2.22"], "packings_relaxed_with_the_potential": 80, "DFT's_other_packings_above_it_eV_per_molecule": [0.0, 0.03]}, {"molecules_per_nm²": 3.18, "area_per_molecule_Å²": 31.4, "molecules_in_the_cell": 1, "k_points": "6×10", "energy_of_the_equation_per_molecule_eV": {"rev-vdW-DF2": -3.28, "r²SCAN+rVV10": -3.58, "optB88-vdW": -3.62, "BEEF-vdW": -2.97}, "energy_per_area_in_rev-vdW-DF2_eV_per_nm²": -10.4, "change_of_work_function_eV": {"rev-vdW-DF2": 0.08, "r²SCAN+rVV10": 0.17, "optB88-vdW": 0.13, "BEEF-vdW": 0.15}, "work_function_of_the_clean_slab_eV": {"rev-vdW-DF2": 2.73, "r²SCAN+rVV10": 2.28, "optB88-vdW": 2.7, "BEEF-vdW": 2.7}, "tilt_of_each_tail_degrees": [93], "thickness_Å": 4.4, "gauche_bonds_within_the_cell's_tails": 0, "each_molecule's_bonds_to_the_face_Å": ["O–Zr 2.20, O–Zr 2.23"], "packings_relaxed_with_the_potential": 64, "DFT's_other_packings_above_it_eV_per_molecule": [0.05, 0.05]}], "between_the_densities": {"molecules_per_nm²_with_the_lowest_energy_per_molecule": {"rev-vdW-DF2": 3.18, "r²SCAN+rVV10": 3.18, "optB88-vdW": 3.18, "BEEF-vdW": 3.82}, "one_density_is_within_0.05_eV_of_the_lowest_in_every_method": false, "energy_of_each_added_molecule_eV": {"from 3.18 to 3.82 per nm²": {"rev-vdW-DF2": -2.8, "r²SCAN+rVV10": -2.8, "optB88-vdW": -3.0, "BEEF-vdW": -3.3}, "from 3.82 to 4.77 per nm²": {"rev-vdW-DF2": -3.1, "r²SCAN+rVV10": -3.5, "optB88-vdW": -3.5, "BEEF-vdW": -2.8}}, "note": "An added molecule's energy is a small difference between two layers, which magnifies their errors several times."}, "structure_of_one_layer": {"molecules_per_nm²": 4.77, "cell_Å": [[4.488, 0.898, 0.0], [-0.898, 4.488, 0.0], [0.0, 0.0, 36.0]], "atoms_Å": ["Zr -0.45 2.24 1.00 held", "N 1.80 2.69 1.00 held", "Zr 1.80 2.69 3.29 held", "N -0.45 2.24 3.29 held", "Zr -0.45 2.24 5.57", "N 1.80 2.70 5.65", "Zr 1.80 2.69 7.92", "N 2.22 0.47 7.84", "Zr 2.24 0.45 1.00 held", "N 0.00 0.00 1.00 held", "Zr 0.00 0.00 3.29 held", "N 2.24 0.45 3.29 held", "Zr 2.24 0.45 5.58", "N -0.00 -0.00 5.65", "Zr 0.00 -0.00 7.92", "N -0.42 2.23 7.83", "O 1.99 3.15 10.05", "C 2.41 4.22 10.61", "O 3.23 5.04 10.07", "C 1.82 4.56 11.96", "C 2.61 5.53 12.84", "C 1.83 5.86 14.12", "C 2.59 6.81 15.06", "H 1.60 3.61 12.49", "H 0.84 5.00 11.71", "H 3.59 5.09 13.10", "H 2.82 6.45 12.27", "H 0.86 6.31 13.84", "H 1.59 4.93 14.65", "H 1.98 7.05 15.95", "H 3.53 6.35 15.41", "H 2.84 7.75 14.55"]}, "run_times": ["rev-vdW-DF2 relaxation of a molecule in VASP, with the learned potential PET-MAD-S choosing the steps, 2 runs (17 atoms): 191 to 204 s each on 32 vCPUs (AMD EPYC).", "single points of a molecule in VASP, in rev-vdW-DF2, optB88-vdW, BEEF-vdW (17 atoms): 233 s on 32 vCPUs (AMD EPYC).", "single points of a molecule in VASP, in r²SCAN+rVV10 (17 atoms): 247 s on 32 vCPUs (Intel Xeon).", "rev-vdW-DF2 relaxation of a molecule in VASP, with the learned potential PET-MAD-S choosing the steps (2 atoms): 160 s on 8 vCPUs (AMD EPYC).", "single points of a molecule in VASP, in rev-vdW-DF2, optB88-vdW, BEEF-vdW (2 atoms): 206 s on 8 vCPUs (AMD EPYC).", "single points of a molecule in VASP, in r²SCAN+rVV10 (2 atoms): 183 s on 8 vCPUs (AMD EPYC).", "search over packings with the learned potential PET-MAD-S and D3, 2 runs (32 to 40 atoms): 118 to 240 s each on 16 vCPUs (AMD EPYC, Intel Xeon).", "rev-vdW-DF2 relaxation in VASP, with the learned potential PET-MAD-S choosing the steps, 13 runs (16 to 40 atoms): 381 to 1,339 s each on 16 vCPUs (AMD EPYC, Intel Xeon).", "single points in VASP, in rev-vdW-DF2, optB88-vdW, BEEF-vdW, 6 runs (16 to 40 atoms): 903 to 2,174 s each on 16 vCPUs (AMD EPYC).", "single points in VASP, in r²SCAN+rVV10, 6 runs (16 to 72 atoms): 1,151 to 3,378 s each on 32 vCPUs (AMD EPYC, Intel Xeon).", "single points in VASP, in rev-vdW-DF2, with spin, 2 runs (32 to 40 atoms): 632 to 758 s each on 16 vCPUs (AMD EPYC).", "search over packings with the learned potential PET-MAD-S and D3 (72 atoms): 462 s on 32 vCPUs (AMD EPYC).", "rev-vdW-DF2 relaxation in VASP, with the learned potential PET-MAD-S choosing the steps, 3 runs (72 atoms): 1,174 to 1,479 s each on 32 vCPUs (AMD EPYC).", "single points in VASP, in rev-vdW-DF2, optB88-vdW, BEEF-vdW, 2 runs (72 atoms): 2,349 to 2,500 s each on 32 vCPUs (AMD EPYC).", "single points in VASP, in rev-vdW-DF2, with spin (72 atoms): 888 s on 32 vCPUs (AMD EPYC)."]}